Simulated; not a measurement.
{"material": "F-43m BeTe(110) on F-43m InP(110)", "family": "junctions of semiconductors and insulators", "design": {"substrate": "InP", "film": "BeTe", "fit": 1}, "method": "One abrupt interface between two stoichiometric slabs in vacuum, at 0 K, with the film strained to the substrate. Indices are on the axes of each space group's standard setting. Each crystal was relaxed beforehand in r²SCAN+rVV10 in VASP. The learned potential PET-MAD ranked its faces and endings, and with D3 chose the arrangement, and but for magnetic metals and some other magnets set the film's thinning and inner displacements and each slab's far face, which DFT holds as they are. r²SCAN+rVV10 in our DFT code (PAW, 480 eV, dipole correction) relaxed up to 6 Å on each side of the interface, and the same atoms of each slab alone, for up to three pairs of endings. The values are those of the pair with the highest work of separation less the cost of its two cuts, which is the potential's less what the bare slabs gain in DFT. Band edges are those of the unstrained bulk crystals in HSE06, plus any spin–orbit shift from r²SCAN in VASP, lined up by the atoms' potentials in each slab's middle, and followed to the interface along any field there.", "check_against_measurements": {"summary": "The valence offsets were compared with published measurements on 103 pairs, whatever face was measured, and the conduction offsets on 40, many of them derived from measured gaps. They were 0.91 and 0.93 eV off (root mean square). Half of the valence offsets were within 0.38 eV, but 19 missed by over 1 eV, and the worst by 3.9 eV. Sorted afterwards, those with a face that is said to be made neutral by a partly filled plane, or with a warning of a field, did no better than predicting no change, and those with a gap of over 6 eV were about 1.2 eV off. The work and the dipole are unchecked. About a fifth of the library was added after this comparison: most of its magnets, ordered alloys and semimetals, every crystal of over 24 atoms, and those with Pr, Nd or a noble gas.", "properties": {"valence offset": {"bar": "missed, with a mean error in a change of 0.92 eV, against a bar of 0.35 and 1.76 for predicting no change", "least_change_taken_as_resolved": "0.95 eV"}, "conduction offset": {"bar": "missed, with a mean error in a change of 0.70 eV, against a bar of 0.35 and 1.42 for predicting no change", "least_change_taken_as_resolved": "0.95 eV"}}}, "known_limit": "Our DFT code often warns that a k-mesh, which is shifted off Γ, lacks the crystal's symmetry. For 107 bulk crystals with that warning, the HSE06 gaps were within 0.1 eV of VASP's. Its effect on the slabs is untested.", "warnings": ["Nothing tests how far the two crystals would react in time, or whether this interface could be grown. Other faces, endings or oxygen contents can give very different values."], "substrate": {"formula": "InP", "space_group": "F-43m", "lattice_lengths_A": [5.886, 5.886, 5.886], "face": "(110)", "cells_in_the_ending": 1, "outer_planes_before_relaxing": "InP, InP at 2.1 Å", "on_the_relaxed_bare_face": "each element's outermost atom lies at a depth of 0.0 Å for P and 0.7 Å for In", "hse06_gap_eV": 1.38, "r2scan_rvv10_gap_without_spin_orbit_coupling_eV": 1.06, "spin_orbit_coupling_included": true, "bare_ionisation_energy_eV": 5.62, "bare_electron_affinity_eV": 4.24}, "film": {"formula": "BeTe", "space_group": "F-43m", "lattice_lengths_A": [5.645, 5.645, 5.645], "face": "(110)", "cells_in_the_ending": 1, "outer_planes_before_relaxing": "BeTe, BeTe at 2.0 Å", "on_the_relaxed_bare_face": "each element's outermost atom lies at a depth of 0.0 Å for Te and 0.6 Å for Be", "note": "The lattice lengths are the unstrained crystal's, and the bare levels the strained film's.", "hse06_gap_eV": 2.38, "r2scan_rvv10_gap_without_spin_orbit_coupling_eV": 2.3, "spin_orbit_coupling_included": true, "bare_ionisation_energy_eV": 5.64, "bare_electron_affinity_eV": 3.25}, "fit": "1 cell of BeTe(110) on 1 of InP(110), with [1-10] along [1-10], in 24.5 Å² and 42 atoms; the film is strained by +4.3% and +4.3% in the plane and −1.6% along its normal", "values": {"valence_offset_eV": 0.03, "conduction_offset_eV": 1.04, "work_of_separation_J_per_m2": 1.45, "shortest_distance_across_A": 2.13, "interface_dipole_eV": 0.05, "alignment": "between types I and II, as the two valence edges are nearly level"}, "standard_errors": {}, "definitions": {"valence_offset_eV": "The film's valence edge less the substrate's.", "conduction_offset_eV": "The film's conduction edge less the substrate's.", "work_of_separation_J_per_m2": "The energy to part the interface into two relaxed slabs, with the film still strained.", "shortest_distance_across_A": "The shortest distance between an atom of the substrate and one of the film.", "interface_dipole_eV": "How far joining raises the film's levels against the substrate's, from where a common vacuum level puts them."}, "search": ["the learned potential PET-MAD, with D3's dispersion, relaxed 32 placings, and has a work of separation of 1.49 J/m² for this one", "InP ends, before relaxing and in one cell of its face, in InP, InP at 2.1 Å", "BeTe ends, before relaxing and in one cell of its face, in BeTe, BeTe at 2.0 Å"], "other_endings": [], "bonding": "shortest distance across 2.13 Å (Be–P, the film's atom first); contacts within 1.17 times their covalent radii and 0.7 Å of both atoms' shortest: Be–P 4.1 per nm² at 2.13 Å, Te–In 4.1 per nm² at 2.85 Å", "structure": {"cell_A": [[4.162, 0.0, 0.0], [0.0, 5.886, 0.0], [0.0, 0.0, 53.76]], "symbols": "In P In P In P In P In P In P In P In P In P In P In P Be Te Be Te Be Te Be Te Be Te Be Te Be Te Be Te Be Te Be Te", "substrate_atoms": 22, "positions_from_the_learned_potential_A": [[4.16, 5.47, 7.2], [2.08, 4.23, 6.54], [2.08, 2.93, 8.76], [0.0, 1.47, 8.86], [0.0, 5.87, 10.95], [2.08, 4.38, 10.89], [2.08, 2.94, 13.0], [0.0, 1.47, 13.0], [0.0, 0.0, 15.08], [2.08, 4.41, 15.08], [2.08, 2.94, 17.16], [0.0, 1.47, 17.16], [0.0, 0.0, 19.24], [2.08, 4.41, 19.24], [2.08, 2.94, 21.32], [0.0, 1.47, 21.32], [4.16, 5.87, 23.38], [2.08, 4.4, 23.41], [2.07, 2.94, 25.51], [4.15, 1.47, 25.45], [4.15, 5.82, 27.46], [2.07, 4.37, 27.63], [4.13, 5.73, 46.62], [2.05, 4.64, 47.22], [2.05, 3.2, 45.23], [4.13, 1.77, 45.19], [4.13, 0.25, 43.22], [2.05, 4.69, 43.23], [2.05, 3.2, 41.27], [4.13, 1.75, 41.27], [4.13, 0.26, 39.31], [2.05, 4.7, 39.31], [2.05, 3.2, 37.34], [4.13, 1.75, 37.34], [4.13, 0.26, 35.38], [2.05, 4.7, 35.38], [2.05, 3.21, 33.42], [4.14, 1.76, 33.44], [4.14, 0.25, 31.5], [2.06, 4.71, 31.45], [2.06, 3.23, 29.44], [4.14, 1.81, 29.6]], "relaxed_positions_A": [[4.16, 5.47, 7.2], [2.08, 4.23, 6.54], [2.08, 2.93, 8.76], [0.0, 1.47, 8.86], [0.0, 5.87, 10.95], [2.08, 4.38, 10.89], [2.08, 2.94, 13.0], [0.0, 1.47, 13.0], [0.0, 0.0, 15.08], [2.08, 4.41, 15.08], [2.08, 2.94, 17.16], [0.0, 1.47, 17.16], [0.0, 0.0, 19.24], [2.08, 4.41, 19.24], [2.08, 2.94, 21.32], [0.0, 1.47, 21.32], [4.16, 5.87, 23.38], [2.08, 4.4, 23.41], [2.07, 2.94, 25.51], [4.15, 1.47, 25.45], [4.15, 5.82, 27.46], [2.07, 4.37, 27.63], [4.13, 5.73, 46.62], [2.05, 4.64, 47.22], [2.05, 3.2, 45.23], [4.13, 1.77, 45.19], [4.13, 0.25, 43.22], [2.05, 4.69, 43.23], [2.05, 3.2, 41.27], [4.13, 1.75, 41.27], [4.13, 0.26, 39.31], [2.05, 4.7, 39.31], [2.05, 3.2, 37.34], [4.13, 1.75, 37.34], [4.13, 0.26, 35.38], [2.05, 4.7, 35.38], [2.05, 3.21, 33.42], [4.14, 1.76, 33.44], [4.14, 0.25, 31.5], [2.06, 4.71, 31.45], [2.06, 3.23, 29.44], [4.14, 1.81, 29.6]], "largest_force_eV_per_A": 0.056}, "notes_on_the_results": {"warnings": ["In the slab of BeTe, the elements' potentials have shifted from the bulk's by amounts that differ by 0.30 eV, and their mean places its edges."]}, "run_times": ["structure search with the learned potential PET-MAD and D3 (42 atoms): 89 s on 16 vCPUs (AMD EPYC).", "r²SCAN+rVV10 potentials and edges of a bulk crystal in our DFT code, 2 runs (2 atoms): 4 to 13 s each on 16 vCPUs (AMD EPYC, Intel Xeon).", "HSE06 band edges of a bulk crystal in our DFT code, 2 runs (2 atoms): 6 to 19 s each on 16 vCPUs (Intel Xeon).", "r²SCAN+rVV10 relaxation of a slab in our DFT code, 3 runs (20 to 42 atoms): 12 to 29 s each on 16 vCPUs (AMD EPYC).", "r²SCAN+rVV10 single point of a slab in our DFT code, 3 runs (20 to 42 atoms): 20 to 27 s each on 16 vCPUs (AMD EPYC, Intel Xeon)."]}